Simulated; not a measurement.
{"formula": "Y2Ga3Sn", "space_group": "Pmm2", "property": "plasma frequency and Fermi velocity", "method": {"name": "r²SCAN", "program": "The DFT code and BoltzTraP2 26.3.1", "known_error": "In our tests on 28 metals, its plasma frequencies missed the measured ones by 13% in the median and were mostly too high, most of all in the magnets Fe and FeSn, at 1.7 and 2.6 times the measured."}, "notes": ["BoltzTraP2 interpolated the bands from 4710 irreducible k-points. The sums over the Fermi surface are at 300 K, without spin–orbit coupling. The plasma frequency is Drude's, unscreened. All electrons are taken to have one mean free path λ, which isn't calculated. Correlations that make electrons heavier are left out."], "structure": {"cell": {"a": 4.15, "b": 4.286, "c": 7.471}, "sites": [["Y", "1a", 0, 0, 0], ["Y", "1b", 0, 0.5, 0.5195], ["Ga", "1c", 0.5, 0, 0.3633], ["Ga", "1c", 0.5, 0, 0.6833], ["Ga", "1d", 0.5, 0.5, 0.8291], ["Sn", "1d", 0.5, 0.5, 0.1745]], "relaxed_in": "r²SCAN", "starting_structure": "a guess, made by putting other elements into a structure that a learned potential had relaxed, and scaling its cell"}, "values": {"plasma_frequency_eV": 4.23, "rms_fermi_velocity_1e5_m_per_s": 7.0, "resistivity_times_mean_free_path_1e-16_ohm_m2": 19.8, "lowest_plasma_frequency_eV": 3.67, "highest_plasma_frequency_eV": 4.5, "resistivity_times_mean_free_path_along_best_axis_1e-16_ohm_m2": 17.7, "resistivity_times_mean_free_path_along_worst_axis_1e-16_ohm_m2": 25.1}, "ground_state": {"method": "r²SCAN", "program": "dft", "energy_above_hull_meV_per_atom": 69, "magnetic_order": "none"}, "notes_on_the_results": {"notes": ["The plasma frequency is 4.50 eV along b, 4.48 along c and 3.67 along a, with a root mean square of 4.23. On their own k-mesh, these sums have 0.31 states per eV and atom at the Fermi level.", "The resistivity times λ is 17.7 × 10⁻¹⁶ Ω m² along b, 18.1 along c and 25.1 along a, with a harmonic mean of 19.8."]}, "run_times": {"this_property": ["r²SCAN single point with band energies (6 atoms, 336 k-points, bands at 105 k-points): 19 s on 4 vCPUs (AMD EPYC).", "r²SCAN single point with band energies, 9 runs (6 atoms, 336 k-points): from 9 s (bands at 276 k-points) to 35 s (bands at 2,355 k-points) on 16 vCPUs (AMD EPYC), summing to 2.5 min.", "BoltzTraP2, band interpolation and Boltzmann transport, 4 runs (6 atoms, 4 bands): from 4 s (105 irreducible k-points) to 16 s (1,764 irreducible k-points) on 4 vCPUs (AMD EPYC), summing to 31 s.", "BoltzTraP2, band interpolation and Boltzmann transport (6 atoms, 4 bands, 4,710 irreducible k-points): 71 s on 32 vCPUs (AMD EPYC).", "Together these used 81 vCPU-minutes."]}}